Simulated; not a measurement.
{"property": "how strain changes a point defect's energies", "host": "4H-SiC", "formula": "SiC", "defect": "Cl on a site of C paired with P on a site of Si", "symbol": "Cl_C–P_Si", "method": "Plane-wave PAW DFT, in a supercell of 400 sites with one k-point at Γ, Gaussian smearing of 0.01 eV and no symmetry, at 0 K and without vibrations, dispersion or spin–orbit coupling. Each charge starts from its own lowest site, structure and spin, which a search of many sites, rebonded shapes and random moves had found in r²SCAN and HSE06, without strain and with an older build. HSE06 relaxed the atoms to 0.005 eV/Å without strain, and to 0.01 at each strain of the series. DD-r²SCAN and r²SCAN each moved the atoms again, without strain. Each method has its own lattice and elastic constants, and its cutoff's middle is 390 eV in HSE06, 450 eV in DD-r²SCAN and 450 eV in r²SCAN. DD-r²SCAN is a dielectric-dependent global hybrid on r²SCAN, whose 15.1% of exact exchange is the inverse of r²SCAN's optical permittivity. G₀W₀ gives only the slope of the host's gap, on r²SCAN's orbitals and lattice and among 6×6×2 k-points. Each relaxed cell was searched for lower electronic states, with an open shell's net spin held. A strained one starts from the unstrained structure and magnetic order, so another form may come lower under strain. Dipoles come from the stress less the perfect supercell's, averaged over the defect's own symmetry. Charged formation energies have Kumagai and Oba's correction, with r²SCAN's static permittivity and its slope in the strain. Their dipoles take the band edge's own slope, in place of the program's estimated offset.", "known_error": "Against measurements, and as a share of their mean size, HSE06 missed the volumes of 12 dopants in Si, Ge, GaAs and diamond by 20% on average, the pressure shifts of 16 levels in Si, Ge, GaAs and InP by 19%, and the traceless dipoles of 6 defects in Si and diamond by 26%, with every clear sign right. Most of those levels' shifts are largely the band's own. No other host was checked, and so no oxide or nitride.", "definitions": "Strain and stress are positive in tension. The conventional cell's a lies along x and its b in the plane of x and y, and tensors are listed as xx, yy, zz, yz, xz and xy. The elastic dipole is minus the formation energy's slope in the strain, with the atoms' chemical potentials fixed. The relaxation volume is that energy's slope in the pressure, where 1 Å³ is 6.24 meV/GPa. It's the crystal's change of volume at a fixed number of sites. An atom's listed neighbours are only its nearest, and may leave out bonds that are over about a tenth longer. A charged defect's values depend on where its electrons go, and have the Fermi level tied to the valence band's top unless they name the conduction band. Where a strain splits either edge, dipoles and slopes take its mean, while the series takes the highest valence state and the lowest conduction one. Under biaxial strain the crystal is a film on the named plane with a free face, and under uniaxial stress a bar along the named direction with free sides, both by linear elasticity. Slopes are for the printed orientation under each equivalent plane or direction. The series takes at each sign the one that lowers the energy most, as if the defect could turn. Each charge is oriented and turned by itself, so the difference of two charges' printed slopes needn't be a level's. The values hold only for the printed form and its copies under the host's symmetry. Any form on an unlike site or along an unlike bond (basal instead of along c, or the reverse) wasn't strained, though it can lie close in energy and have slopes of the other sign.", "notes": ["By the search it can also take the charge -1, +3 and +4, at which it wasn't strained."], "host_crystal": {"space_group": "P6_3mc", "a_b_c_Å": {"HSE06": [3.073, 3.073, 10.056], "DD-r²SCAN": [3.069, 3.069, 10.048], "r²SCAN": [3.078, 3.078, 10.077]}, "volume_per_atom_Å3": {"HSE06": 10.28, "DD-r²SCAN": 10.25, "r²SCAN": 10.33}, "bulk_modulus_GPa": {"HSE06": 233, "DD-r²SCAN": 235, "r²SCAN": 227}, "elastic_constants_in_HSE06_GPa": {"C11": 528, "C12": 115, "C13": 58, "C33": 577, "C44": 171, "C66": 207}, "band_gap_eV": {"HSE06": 3.15, "DD-r²SCAN": 3.51, "r²SCAN": 2.61}, "gap_under_pressure_meV_per_GPa": {"HSE06": 2.4, "DD-r²SCAN": 3.0, "r²SCAN": 2.2, "G₀W₀": 4.4}, "dipole_to_add_per_unit_charge_for_the_conduction_band_in_HSE06_eV": [-2.6, -2.6, 6.7, 0.0, 0.0, 0.0]}, "states": [{"charge": 2, "net_spin_μB": 0, "structure_in_HSE06": {"point_group_within_0.1_Å": "m", "in_words": "One P has 3 C at 1.79 to 1.81 Å, and lies 0.85 Å from a site of Si, which in the perfect crystal has 4 neighbours at a mean 1.89 Å. One Cl has 3 Si at 2.23 to 2.29 Å, and lies on a site of C, which in the perfect crystal has 4 neighbours at a mean 1.88 Å. The host's other largest moves are Si by 0.44 Å, Si by 0.34 Å and Si by 0.34 Å.", "nearest_atoms_Å": ["P 0.00 1.29 0.47", "Cl 0.00 -1.29 -0.47", "C 0.00 0.53 2.09", "C 1.56 1.38 -0.44", "C -1.56 1.38 -0.44", "Si 1.81 -2.35 0.30", "Si -1.81 -2.35 0.30", "Si 0.00 -1.31 -2.75"]}, "Bader_charges_and_volumes_in_HSE06": "P +1.49 e and 9.1 Å³; Cl -0.89 e and 18.4 Å³; the perfect host's C -2.87 e and 16.3 Å³; the perfect host's Si +2.87 e and 4.3 Å³", "elastic_dipole_eV": {"HSE06": [15.3, 22.3, 7.5, 2.9, 0.0, 0.0], "DD-r²SCAN": [15.4, 22.6, 7.9, 3.2, 0.0, 0.0], "r²SCAN": [15.7, 22.7, 7.9, 3.1, 0.0, 0.0]}, "relaxation_volume_Å3": {"HSE06": 10.4, "DD-r²SCAN": 10.4, "r²SCAN": 10.9}, "relaxation_volume_with_the_Fermi_level_at_the_conduction_band_Å3": {"HSE06": 11.1, "DD-r²SCAN": 11.4, "r²SCAN": 11.6}, "slopes_of_the_formation_energy": {"meV_per_%_of_biaxial_strain": {"(0 0 1)": {"HSE06": -361, "DD-r²SCAN": -366, "r²SCAN": -371}}, "meV_per_%_of_strain_under_uniaxial_stress": {"[1 0 0]": {"HSE06": -101, "DD-r²SCAN": -103, "r²SCAN": -106}, "[1 1 0], [0 1 0]": {"HSE06": -164, "DD-r²SCAN": -168, "r²SCAN": -169}}}}, {"charge": 1, "net_spin_μB": 1, "structure_in_HSE06": {"point_group_within_0.04_Å": "m", "in_words": "One P has 3 C at 1.80 Å, and lies 0.84 Å from a site of Si, which in the perfect crystal has 4 neighbours at a mean 1.89 Å. One Cl has 2 Si at 2.19 Å and 1 Si at 2.46 Å, and lies on a site of C, which in the perfect crystal has 4 neighbours at a mean 1.88 Å. The host's other largest moves are Si by 0.58 Å, Si by 0.32 Å and Si by 0.32 Å. The largest moments, in μB, are 0.24 on Si.", "nearest_atoms_Å": ["P 0.00 0.00 -1.37", "Cl 0.00 0.00 1.37", "C 1.55 -0.90 -1.18", "C -1.55 -0.90 -1.18", "C 0.00 1.80 -1.18", "Si 1.79 -1.04 2.10", "Si -1.79 -1.04 2.10", "Si 0.00 2.31 2.19"]}, "Bader_charges_and_volumes_in_HSE06": "P +1.46 e and 9.1 Å³; Cl -0.87 e and 18.6 Å³", "elastic_dipole_eV": {"HSE06": [13.5, 16.3, 19.3, 0.1, 0.0, 0.0], "DD-r²SCAN": [13.5, 16.3, 19.9, 0.2, 0.0, 0.0], "r²SCAN": [13.7, 16.3, 19.3, 0.1, 0.0, 0.0]}, "relaxation_volume_Å3": {"HSE06": 11.3, "DD-r²SCAN": 11.3, "r²SCAN": 11.6}, "relaxation_volume_with_the_Fermi_level_at_the_conduction_band_Å3": {"HSE06": 11.7, "DD-r²SCAN": 11.8, "r²SCAN": 12.0}, "slopes_of_the_formation_energy": {"meV_per_%_of_biaxial_strain": {"(0 0 1)": {"HSE06": -259, "DD-r²SCAN": -262, "r²SCAN": -266}}, "meV_per_%_of_strain_under_uniaxial_stress": {"[1 0 0]": {"HSE06": -86, "DD-r²SCAN": -88, "r²SCAN": -91}, "[1 1 0], [0 1 0]": {"HSE06": -111, "DD-r²SCAN": -113, "r²SCAN": -114}}}}, {"charge": 0, "net_spin_μB": 0, "structure_in_HSE06": {"point_group_within_0.1_Å": "m", "in_words": "One P has 3 C at 1.80 Å, and lies 0.83 Å from a site of Si, which in the perfect crystal has 4 neighbours at a mean 1.89 Å. One Cl has 2 Si at 2.18 Å and 1 Si at 2.60 Å, and lies on a site of C, which in the perfect crystal has 4 neighbours at a mean 1.88 Å. The host's other largest moves are Si by 0.72 Å, Si by 0.31 Å and Si by 0.31 Å.", "nearest_atoms_Å": ["P 0.00 0.00 -1.37", "Cl 0.00 0.00 1.37", "C 0.00 1.80 -1.19", "C 1.55 -0.90 -1.19", "C -1.55 -0.90 -1.19", "Si 1.78 -1.03 2.09", "Si -1.78 -1.03 2.09", "Si 0.00 2.45 2.23"]}, "Bader_charges_and_volumes_in_HSE06": "P +1.46 e and 9.1 Å³; Cl -0.87 e and 18.7 Å³", "elastic_dipole_eV": {"HSE06": [12.6, 18.1, 22.4, 0.6, 0.0, 0.0], "DD-r²SCAN": [12.6, 18.2, 23.2, 0.7, 0.0, 0.0], "r²SCAN": [12.7, 18.0, 22.3, 0.5, 0.0, 0.0]}, "relaxation_volume_Å3": {"HSE06": 12.2, "DD-r²SCAN": 12.3, "r²SCAN": 12.5}, "slopes_of_the_formation_energy": {"meV_per_%_of_biaxial_strain": {"(0 0 1)": {"HSE06": -262, "DD-r²SCAN": -266, "r²SCAN": -267}}, "meV_per_%_of_strain_under_uniaxial_stress": {"[1 0 0]": {"HSE06": -71, "DD-r²SCAN": -72, "r²SCAN": -75}, "[1 1 0], [0 1 0]": {"HSE06": -120, "DD-r²SCAN": -123, "r²SCAN": -123}}}}], "levels": [{"transition": "(+2/+1)", "notes": ["These charges' lowest forms are different centres, on unlike sites, along unlike axes or with their parts exchanged. So this level and its shifts hold only if the defect can move from one to the other."], "above_the_valence_band_eV": {"HSE06": 2.29, "DD-r²SCAN": 2.37, "r²SCAN": 1.79}, "growth_of_its_distance_from_the_valence_band_meV_per_GPa": {"HSE06": 6, "DD-r²SCAN": 6, "r²SCAN": 5}, "growth_of_its_distance_from_the_conduction_band_meV_per_GPa": {"HSE06": -3, "DD-r²SCAN": -3, "r²SCAN": -2}}, {"transition": "(+1/0)", "above_the_valence_band_eV": {"HSE06": 2.48, "DD-r²SCAN": 2.67, "r²SCAN": 2.05}, "growth_of_its_distance_from_the_valence_band_meV_per_GPa": {"HSE06": 6, "DD-r²SCAN": 6, "r²SCAN": 5}, "growth_of_its_distance_from_the_conduction_band_meV_per_GPa": {"HSE06": -3, "DD-r²SCAN": -3, "r²SCAN": -3}}], "agreement_of_the_methods": "Each of the defect's volumes and slopes has 3 methods. Of the 16 that aren't close to zero, they agree on every sign, and their range is a median 3% of the largest size. They agree on the order of the charges' volumes.", "series_in_HSE06": {"hydrostatic_pressure": {"volume_change_%": [-1.5, 0.0, 1.5], "pressure_GPa": [3.6, 0.0, -3.38], "band_gap_eV": [3.154, 3.146, 3.137], "charge_+2": {"change_in_formation_energy_meV": [227, 0, -225], "the_same_at_the_conduction_band_meV": [243, 0, -242], "mean_distance_from_P_to_its_3_nearest_C_Å": [1.793, 1.802, 1.811], "mean_distance_from_Cl_to_its_3_nearest_Si_Å": [2.241, 2.252, 2.263]}, "charge_+1": {"change_in_formation_energy_meV": [247, 0, -245], "the_same_at_the_conduction_band_meV": [255, 0, -254], "mean_distance_from_P_to_its_3_nearest_C_Å": [1.795, 1.804, 1.813], "mean_distance_from_Cl_to_its_2_nearest_Si_Å": [2.185, 2.194, 2.202]}, "charge_0": {"change_in_formation_energy_meV": [267, 0, -265], "mean_distance_from_P_to_its_3_nearest_C_Å": [1.794, 1.804, 1.813], "mean_distance_from_Cl_to_its_2_nearest_Si_Å": [2.168, 2.177, 2.185]}, "(+2/+1)_between_different_centres_above_the_valence_band_eV": [2.314, 2.293, 2.273], "(+1/0)_above_the_valence_band_eV": [2.499, 2.479, 2.459]}, "biaxial_strain_on_(0 0 1)": {"strain_%": [-2.0, -1.0, 0.0, 1.0, 2.0], "stress_GPa": [-13.71, -6.58, 0.0, 6.06, 11.62], "volume_change_per_unit_strain": 1.8, "band_gap_eV": [2.986, 3.073, 3.146, 3.145, 3.042], "rise_of_the_valence_top_beyond_its_mean_slope_meV": [14, 3, 0, 62, 158], "charge_+2": {"change_in_formation_energy_meV": [735, 365, 0, -243, -427], "the_same_at_the_conduction_band_meV": [415, 220, 0, -245, -635], "mean_distance_from_P_to_its_3_nearest_C_Å": [1.784, 1.793, 1.802, 1.811, 1.82], "mean_distance_from_Cl_to_its_3_nearest_Si_Å": [2.227, 2.24, 2.252, 2.265, 2.278]}, "charge_+1": {"change_in_formation_energy_meV": [500, 255, 0, -206, -393], "the_same_at_the_conduction_band_meV": [340, 182, 0, -207, -497], "mean_distance_from_P_to_its_3_nearest_C_Å": [1.771, 1.787, 1.804, 1.821, 1.839], "mean_distance_from_Cl_to_its_2_nearest_Si_Å": [2.167, 2.18, 2.194, 2.207, 2.222]}, "charge_0": {"change_in_formation_energy_meV": [476, 251, 0, -274, -568], "mean_distance_from_P_to_its_3_nearest_C_Å": [1.771, 1.787, 1.804, 1.821, 1.839], "mean_distance_from_Cl_to_its_2_nearest_Si_Å": [2.15, 2.163, 2.177, 2.19, 2.204]}, "(+2/+1)_between_different_centres_above_the_valence_band_eV": [2.058, 2.183, 2.293, 2.331, 2.327], "(+1/0)_above_the_valence_band_eV": [2.455, 2.474, 2.479, 2.411, 2.304], "notes": ["At +2%, the two levels of the charge +1 are in reverse order, so these forms give it no stable range there, though another of its centres might."]}, "uniaxial_stress_along_[1 0 0]_unless_another_is_named": {"strain_%": [-1.0, 0.0, 1.0], "stress_GPa": [-5.12, 0.0, 4.87], "volume_change_per_unit_strain": 0.71, "band_gap_eV": [3.04, 3.146, 3.068], "rise_of_the_valence_top_beyond_its_mean_slope_meV": [55, 0, 50], "charge_+2": {"direction": ["[1 0 0]", null, "[1 1 0]"], "change_in_formation_energy_meV": [207, 0, -71], "the_same_at_the_conduction_band_meV": [-5, 0, -227], "mean_distance_from_P_to_its_3_nearest_C_Å": [1.796, 1.802, 1.804], "mean_distance_from_Cl_to_its_3_nearest_Si_Å": [2.245, 2.252, 2.256]}, "charge_+1": {"direction": ["[1 0 0]", null, "[1 1 0]"], "change_in_formation_energy_meV": [137, 0, -68], "the_same_at_the_conduction_band_meV": [31, 0, -146], "mean_distance_from_P_to_its_3_nearest_C_Å": [1.797, 1.804, 1.811], "mean_distance_from_Cl_to_its_2_nearest_Si_Å": [2.183, 2.194, 2.196]}, "charge_0": {"direction": ["[1 0 0]", null, "[1 1 0]"], "change_in_formation_energy_meV": [65, 0, -129], "mean_distance_from_P_to_its_3_nearest_C_Å": [1.797, 1.804, 1.81], "mean_distance_from_Cl_to_its_2_nearest_Si_Å": [2.166, 2.177, 2.179]}, "(+2/+1)_between_different_centres_above_the_valence_band_eV": [2.223, 2.293, 2.296], "(+1/0)_above_the_valence_band_eV": [2.407, 2.479, 2.418]}}, "run_times": ["HSE06 relaxation and search for lower states of the perfect supercell, in the DFT code (400 atoms): 36 s on one H200.", "HSE06 relaxation and search for lower states, in the DFT code, 3 runs (400 atoms): 33 to 39 s each on one H100.", "HSE06 relaxations and searches for lower states under strain of the perfect supercell, in the DFT code, 3 runs (400 atoms): 63 to 113 s each on one H200.", "HSE06 relaxations and searches for lower states under strain of the perfect supercell, in the DFT code (400 atoms): 61 s on one H100.", "HSE06 relaxations and searches for lower states under strain, in the DFT code, 3 runs (400 atoms): 204 to 235 s each on one H100.", "DD-r²SCAN relaxation and search for lower states of the perfect supercell, in the DFT code (400 atoms): 45 s on one H100.", "DD-r²SCAN relaxation and search for lower states, in the DFT code, 3 runs (400 atoms): 43 to 50 s each on one H100.", "r²SCAN relaxation and search for lower states of the perfect supercell, in the DFT code (400 atoms): 122 s on 16 vCPUs (AMD EPYC).", "r²SCAN relaxation and search for lower states, in the DFT code, 3 runs (400 atoms): 156 to 406 s each on 16 vCPUs (AMD EPYC, AMD EPYC 9755, Intel Xeon)."]}